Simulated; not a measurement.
{"material": "amorphous La₅₁Al₃₆Si₁₃ oxide", "family": "silicate, aluminate and oxynitride glasses", "design": {"Al": 36, "Mg": 0, "Sr": 0, "La": 51, "Y": 0, "Sc": 0, "Ta": 0, "Ti": 0, "nitrogen": 0}, "nominal_atomic_percent": {"La": 19.88, "Al": 14.04, "Si": 5.07, "O": 61.01}, "method": "One small cell of this glass, which a learned potential quenched from the melt. r²SCAN in the DFT code relaxed the atoms without spin, in a cell whose volume the potential had set, and HSE06 was run on the result. A gap lies between a cell's highest filled and lowest empty levels at Γ, so tail and defect states count. The formation energy is from the elements' crystals and O₂ and N₂ molecules, with no correction. The quench is many orders of magnitude faster than any real melt's, and the glass has no hydrogen or pores, so a deposited film may be denser or lighter. This composition may crystallise or unmix when it is really melted.", "check_against_measurements": "None of these values has been checked against measurements.", "atoms_in_the_cell": {"Al": 12, "La": 16, "O": 50, "Si": 4}, "shows_crystalline_order": false, "formation_energy_ev_per_atom": -3.406, "r2scan_gap_ev": 3.894, "hse06_gap_ev": 4.964, "relaxation": {"converged": true, "steps": 7, "energy_change_ev": -0.089, "largest_force_left_ev_per_angstrom": 0.043}, "structure_from_the_learned_potential": {"cubic_cell_side_angstrom": 10.646, "positions_angstrom": {"Al": [[6.27, 6.097, 0.518], [4.016, 3.029, 7.096], [7.286, 9.183, 0.243], [9.268, 5.467, 1.8], [1.712, 10.59, 0.98], [5.691, 1.953, 4.85], [5.803, 9.149, 5.006], [10.493, 2.538, 1.794], [10.602, 4.182, 4.418], [4.522, 6.862, 3.042], [5.301, 5.017, 5.749], [8.432, 2.137, 5.451]], "La": [[4.558, 0.092, 2.543], [1.735, 9.175, 8.459], [0.404, 1.812, 6.943], [2.793, 2.76, 10.188], [5.296, 0.623, 9.573], [2.388, 6.476, 0.507], [1.771, 8.712, 4.327], [5.52, 7.26, 8.309], [8.376, 10.429, 3.273], [1.795, 5.745, 7.233], [6.699, 2.91, 1.689], [7.084, 3.701, 8.323], [9.156, 0.929, 10.102], [8.359, 6.584, 5.298], [2.982, 3.975, 3.382], [8.182, 9.928, 7.029]], "O": [[0.793, 1.468, 0.747], [0.61, 3.058, 3.231], [10.254, 6.806, 1.217], [10.05, 2.918, 9.045], [4.829, 5.53, 4.175], [9.633, 3.391, 5.64], [6.507, 7.717, 10.552], [2.305, 10.399, 2.602], [1.188, 4.801, 9.612], [3.954, 9.709, 5.097], [10.31, 8.814, 3.015], [8.917, 9.172, 0.889], [10.329, 0.009, 8.257], [9.198, 5.403, 9.274], [0.269, 7.374, 8.88], [1.841, 0.089, 6.163], [9.539, 5.296, 3.53], [3.241, 7.268, 9.132], [4.848, 2.64, 8.596], [4.802, 6.17, 1.453], [7.307, 2.306, 10.157], [2.936, 0.107, 10.393], [2.586, 4.272, 1.214], [9.371, 0.642, 5.197], [5.675, 3.328, 6.02], [4.73, 2.348, 3.419], [6.608, 5.828, 6.538], [4.103, 1.556, 5.955], [3.853, 10.291, 7.792], [2.756, 7.07, 2.912], [10.024, 4.079, 0.822], [6.53, 10.348, 1.319], [6.159, 0.208, 4.521], [7.801, 1.727, 7.057], [3.977, 4.885, 6.89], [2.319, 2.878, 7.687], [5.357, 8.315, 3.491], [7.379, 10.07, 9.357], [4.726, 1.958, 0.777], [1.849, 7.882, 6.443], [7.748, 8.721, 4.831], [1.467, 4.73, 5.084], [6.021, 8.867, 6.734], [7.556, 5.314, 1.466], [9.997, 5.998, 6.833], [8.371, 7.651, 7.895], [6.036, 5.271, 9.637], [8.957, 1.702, 1.844], [0.875, 9.055, 0.588], [7.334, 2.415, 4.127]], "Si": [[10.264, 8.415, 1.438], [9.602, 6.701, 8.269], [10.321, 4.31, 9.813], [3.471, 0.075, 6.284]]}}, "structure_relaxed_by_dft": {"cubic_cell_side_angstrom": 10.646, "positions_angstrom": {"Al": [[6.279, 6.111, 0.514], [4.023, 3.02, 7.092], [7.284, 9.2, 0.233], [9.285, 5.481, 1.793], [1.726, 10.606, 0.988], [5.698, 1.94, 4.847], [5.8, 9.134, 4.999], [10.503, 2.532, 1.786], [10.593, 4.169, 4.408], [4.543, 6.866, 3.04], [5.288, 5.001, 5.752], [8.435, 2.117, 5.438]], "La": [[4.547, 0.106, 2.538], [1.738, 9.186, 8.435], [0.428, 1.82, 6.921], [2.814, 2.778, 10.189], [5.305, 0.636, 9.571], [2.361, 6.499, 0.509], [1.764, 8.741, 4.338], [5.514, 7.248, 8.307], [8.363, 10.414, 3.274], [1.786, 5.745, 7.254], [6.691, 2.909, 1.688], [7.104, 3.695, 8.304], [9.162, 0.936, 10.092], [8.337, 6.566, 5.327], [2.979, 3.996, 3.401], [8.177, 9.912, 7.022]], "O": [[0.818, 1.491, 0.721], [0.612, 3.035, 3.233], [10.266, 6.832, 1.227], [9.999, 2.948, 9.02], [4.845, 5.528, 4.175], [9.623, 3.377, 5.632], [6.467, 7.747, 10.563], [2.303, 10.44, 2.613], [1.168, 4.806, 9.597], [3.959, 9.685, 5.098], [10.318, 8.83, 3.011], [8.91, 9.178, 0.894], [10.349, 0.036, 8.247], [9.173, 5.428, 9.332], [0.251, 7.391, 8.87], [1.855, 0.065, 6.183], [9.545, 5.299, 3.523], [3.216, 7.244, 9.132], [4.87, 2.653, 8.585], [4.807, 6.161, 1.453], [7.278, 2.284, 10.15], [2.977, 0.087, 10.43], [2.559, 4.299, 1.24], [9.367, 0.618, 5.202], [5.667, 3.314, 6.012], [4.748, 2.345, 3.406], [6.599, 5.778, 6.571], [4.09, 1.545, 5.94], [3.874, 10.281, 7.79], [2.782, 7.101, 2.924], [10.034, 4.083, 0.829], [6.534, 10.396, 1.291], [6.181, 0.192, 4.534], [7.786, 1.708, 7.043], [3.954, 4.878, 6.876], [2.336, 2.86, 7.715], [5.42, 8.3, 3.475], [7.389, 10.079, 9.347], [4.712, 2.0, 0.775], [1.807, 7.867, 6.435], [7.802, 8.706, 4.845], [1.458, 4.718, 5.083], [6.019, 8.812, 6.711], [7.57, 5.354, 1.476], [9.967, 5.945, 6.876], [8.327, 7.618, 7.896], [6.049, 5.276, 9.639], [8.969, 1.699, 1.819], [0.868, 9.084, 0.598], [7.338, 2.394, 4.113]], "Si": [[10.262, 8.44, 1.441], [9.58, 6.695, 8.288], [10.3, 4.32, 9.814], [3.484, 0.059, 6.283]]}}, "run_times": ["a learned potential's quench at 7 K/ps in LAMMPS, 4 melts to a run, 4 runs (400 to 403 atoms): 2,199 to 4,272 s each on 4 vCPUs (Intel Xeon).", "a learned potential's quench of 6 small cells in LAMMPS (82 atoms): 133 s on 4 vCPUs (Intel Xeon).", "r²SCAN relaxation, 6 runs (77 to 82 atoms): 45 to 78 s each on 16 vCPUs (AMD EPYC, Intel Xeon).", "r²SCAN single point, 6 runs (77 to 82 atoms): 6 to 12 s each on 16 vCPUs (AMD EPYC, Intel Xeon).", "HSE06 single point, 6 runs (77 to 82 atoms): 13 to 36 s each on 16 vCPUs (AMD EPYC, Intel Xeon)."]}